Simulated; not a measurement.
{"material": "P-3m1 ZrS₂(0001) on P-3m1 ThCu₂P₂(0001)", "family": "junctions of semiconductors and insulators", "design": {"substrate": "ThCu2P2", "film": "ZrS2", "fit": 1}, "method": "One abrupt interface between two stoichiometric slabs in vacuum, at 0 K, with the film strained to the substrate. Indices are on the axes of each space group's standard setting. Each crystal was relaxed beforehand in r²SCAN+rVV10 in VASP. The learned potential PET-MAD ranked its faces and endings, and with D3 chose the arrangement, and but for magnetic metals and some other magnets set the film's thinning and inner displacements and each slab's far face, which DFT holds as they are. r²SCAN+rVV10 in our DFT code (PAW, 480 eV, dipole correction) relaxed up to 6 Å on each side of the interface, and the same atoms of each slab alone, for up to three pairs of endings. The values are those of the pair with the highest work of separation less the cost of its two cuts, which is the potential's less what the bare slabs gain in DFT. Band edges are those of the unstrained bulk crystals in HSE06, plus any spin–orbit shift from r²SCAN in VASP, lined up by the atoms' potentials in each slab's middle, and followed to the interface along any field there.", "check_against_measurements": {"summary": "The valence offsets were compared with published measurements on 103 pairs, whatever face was measured, and the conduction offsets on 40, many of them derived from measured gaps. They were 0.91 and 0.93 eV off (root mean square). Half of the valence offsets were within 0.38 eV, but 19 missed by over 1 eV, and the worst by 3.9 eV. Sorted afterwards, those with a face that is said to be made neutral by a partly filled plane, or with a warning of a field, did no better than predicting no change, and those with a gap of over 6 eV were about 1.2 eV off. The work and the dipole are unchecked. About a fifth of the library was added after this comparison: most of its magnets, ordered alloys and semimetals, every crystal of over 24 atoms, and those with Pr, Nd or a noble gas.", "properties": {"valence offset": {"bar": "missed, with a mean error in a change of 0.92 eV, against a bar of 0.35 and 1.76 for predicting no change", "least_change_taken_as_resolved": "0.95 eV"}, "conduction offset": {"bar": "missed, with a mean error in a change of 0.70 eV, against a bar of 0.35 and 1.42 for predicting no change", "least_change_taken_as_resolved": "0.95 eV"}}}, "warnings": ["Nothing tests how far the two crystals would react in time, or whether this interface could be grown. Other faces, endings or oxygen contents can give very different values."], "caution": "Some of these results are doubtful; see the notes after them.", "substrate": {"formula": "ThCu2P2", "space_group": "P-3m1", "lattice_lengths_A": [3.998, 3.998, 6.475], "face": "(0001)", "cells_in_the_ending": 1, "outer_planes_before_relaxing": "Cu, P at 0.6 Å, Th at 2.4 Å", "on_the_relaxed_bare_face": "each element's outermost atom lies at a depth of 0.0 Å for Cu, 0.3 Å for P and 2.1 Å for Th", "hse06_gap_eV": 0.35, "r2scan_rvv10_gap_without_spin_orbit_coupling_eV": 0.2, "spin_orbit_coupling_included": true, "bare_ionisation_energy_eV": 4.83, "bare_electron_affinity_eV": 4.48}, "film": {"formula": "ZrS2", "space_group": "P-3m1", "lattice_lengths_A": [3.678, 3.678, 5.856], "face": "(0001)", "cells_in_the_ending": 1, "outer_planes_before_relaxing": "S, Zr at 1.4 Å, S at 2.9 Å", "on_the_relaxed_bare_face": "each element's outermost atom lies at a depth of 0.0 Å for S and 1.5 Å for Zr", "note": "The lattice lengths are the unstrained crystal's, and the bare levels the strained film's.", "hse06_gap_eV": 1.67, "r2scan_rvv10_gap_without_spin_orbit_coupling_eV": 1.17, "spin_orbit_coupling_included": true, "bare_ionisation_energy_eV": 6.67, "bare_electron_affinity_eV": 5.0}, "fit": "9 cells of ZrS₂(0001) on 7 of ThCu₂P₂(0001), with [2-1-10] along [5-4-10], in 96.9 Å² and 248 atoms; the film is strained by −4.1% and −4.1% in the plane and +4.6% along its normal", "values": {"valence_offset_eV": -0.85, "conduction_offset_eV": 0.48, "work_of_separation_J_per_m2": 0.57, "shortest_distance_across_A": 2.42, "interface_dipole_eV": 0.99, "alignment": "straddling (type I), with the lower conduction edge in ThCu₂P₂ and the higher valence edge in ThCu₂P₂"}, "standard_errors": {}, "definitions": {"valence_offset_eV": "The film's valence edge less the substrate's.", "conduction_offset_eV": "The film's conduction edge less the substrate's.", "work_of_separation_J_per_m2": "The energy to part the interface into two relaxed slabs, with the film still strained.", "shortest_distance_across_A": "The shortest distance between an atom of the substrate and one of the film.", "interface_dipole_eV": "How far joining raises the film's levels against the substrate's, from where a common vacuum level puts them."}, "search": ["the learned potential PET-MAD, with D3's dispersion, relaxed 32 placings, and has a work of separation of 0.86 J/m² for this one", "ThCu₂P₂ ends, before relaxing and in one cell of its face, in Cu, P at 0.6 Å, Th at 2.4 Å", "ZrS₂ ends, before relaxing and in one cell of its face, in S, Zr at 1.4 Å, S at 2.9 Å"], "other_endings": [], "bonding": "shortest distance across 2.42 Å (S–Cu, the film's atom first); contacts within 1.17 times their covalent radii and 0.7 Å of both atoms' shortest: S–Cu 3.1 per nm² at 2.42–2.50 Å", "structure": {"cell_A": [[-1.999, 10.387, 0.0], [-7.996, -6.924, 0.0], [0.0, 0.0, 60.48]], "symbols": "Cu P Th P Cu Cu P Th P Cu Cu P Th P Cu Cu P Th P Cu Cu P Th P Cu Cu P Th P Cu Cu P Th P Cu Cu P Th P Cu Cu P Th P Cu Cu P Th P Cu Cu P Th P Cu Cu P Th P Cu Cu P Th P Cu Cu P Th P Cu Cu P Th P Cu Cu P Th P Cu Cu P Th P Cu Cu P Th P Cu Cu P Th P Cu Cu P Th P Cu Cu P Th P Cu Cu P Th P Cu Cu P Th P Cu Cu P Th P Cu Cu P Th P Cu Cu P Th P Cu Cu P Th P Cu Cu P Th P Cu S Zr S S Zr S S Zr S S Zr S S Zr S S Zr S S Zr S S Zr S S Zr S S Zr S S Zr S S Zr S S Zr S S Zr S S Zr S S Zr S S Zr S S Zr S S Zr S S Zr S S Zr S S Zr S S Zr S S Zr S S Zr S S Zr S S Zr S S Zr S S Zr S S Zr S S Zr S S Zr S S Zr S S Zr S S Zr S S Zr S", "substrate_atoms": 140, "positions_from_the_learned_potential_A": [[-4.0, -2.31, 6.68], [-6.0, -1.15, 6.9], [-6.0, -3.46, 8.69], [-4.0, -2.31, 10.42], [-6.0, -1.15, 11.06], [-4.0, -2.31, 12.82], [-6.0, -1.15, 13.43], [-6.0, -3.46, 15.18], [-4.0, -2.31, 16.92], [-6.0, -1.15, 17.53], [-4.0, -2.31, 19.29], [-6.0, -1.15, 19.91], [-6.0, -3.46, 21.65], [-4.0, -2.31, 23.39], [-6.0, -1.15, 24.01], [-3.98, -2.28, 25.81], [-5.98, -1.13, 26.42], [-6.0, -3.44, 28.17], [-4.0, -2.28, 29.82], [-5.98, -1.09, 30.4], [-6.0, 1.15, 6.68], [-8.0, 2.31, 6.9], [-8.0, -0.0, 8.69], [-6.0, 1.15, 10.42], [-8.0, 2.31, 11.06], [-6.0, 1.15, 12.82], [-8.0, 2.31, 13.43], [-8.0, -0.0, 15.18], [-6.0, 1.15, 16.92], [-8.0, 2.31, 17.53], [-6.0, 1.15, 19.29], [-8.0, 2.31, 19.91], [-8.0, -0.0, 21.65], [-6.0, 1.15, 23.39], [-8.0, 2.31, 24.01], [-5.97, 1.18, 25.81], [-7.97, 2.32, 26.42], [-7.97, 0.02, 28.19], [-5.96, 1.2, 29.83], [-7.94, 2.34, 30.31], [-2.0, 1.15, 6.68], [-4.0, 2.31, 6.9], [-4.0, -0.0, 8.69], [-2.0, 1.15, 10.42], [-4.0, 2.31, 11.06], [-2.0, 1.15, 12.82], [-4.0, 2.31, 13.43], [-4.0, -0.0, 15.18], [-2.0, 1.15, 16.92], [-4.0, 2.31, 17.53], [-2.0, 1.15, 19.29], [-4.0, 2.31, 19.91], [-4.0, -0.0, 21.65], [-2.0, 1.15, 23.39], [-4.0, 2.31, 24.01], [-1.98, 1.18, 25.81], [-3.97, 2.33, 26.41], [-3.98, 0.02, 28.16], [-1.98, 1.14, 29.82], [-3.94, 2.32, 30.4], [-4.0, 4.61, 6.68], [-6.0, 5.77, 6.9], [-6.0, 3.46, 8.69], [-4.0, 4.62, 10.42], [-6.0, 5.77, 11.06], [-4.0, 4.62, 12.82], [-6.0, 5.77, 13.43], [-6.0, 3.46, 15.18], [-4.0, 4.62, 16.92], [-6.0, 5.77, 17.53], [-4.0, 4.62, 19.29], [-6.0, 5.77, 19.91], [-6.0, 3.46, 21.65], [-4.0, 4.62, 23.39], [-6.0, 5.77, 24.01], [-3.97, 4.65, 25.81], [-5.98, 5.8, 26.41], [-5.97, 3.49, 28.15], [-3.99, 4.62, 29.84], [-6.01, 5.82, 30.3], [-8.0, 4.61, 6.68], [-8.0, -4.62, 6.9], [-0.0, -0.0, 8.69], [-8.0, 4.62, 10.42], [-8.0, -4.62, 11.06], [-8.0, 4.62, 12.82], [-8.0, -4.62, 13.43], [0.0, 0.0, 15.18], [-8.0, 4.62, 16.92], [-8.0, -4.62, 17.53], [-8.0, 4.62, 19.29], [-8.0, -4.62, 19.91], [0.0, 0.0, 21.65], [-8.0, 4.62, 23.39], [-8.0, -4.62, 24.01], [-7.98, 4.64, 25.81], [-7.98, -4.6, 26.41], [-9.98, 3.46, 28.16], [-7.97, 4.63, 29.82], [-7.98, -4.68, 30.36], [-8.0, -2.31, 6.68], [-2.0, 5.77, 6.9], [-2.0, 3.46, 8.69], [-8.0, -2.31, 10.42], [-2.0, 5.77, 11.06], [-8.0, -2.31, 12.82], [-2.0, 5.77, 13.43], [-2.0, 3.46, 15.18], [-8.0, -2.31, 16.92], [-2.0, 5.77, 17.53], [-8.0, -2.31, 19.29], [-2.0, 5.77, 19.91], [-2.0, 3.46, 21.65], [-8.0, -2.31, 23.39], [-2.0, 5.77, 24.01], [-7.98, -2.28, 25.81], [-1.98, 5.79, 26.43], [-1.97, 3.47, 28.18], [-7.96, -2.3, 29.87], [-1.99, 5.78, 30.26], [-2.0, 8.08, 6.68], [-2.0, -1.15, 6.9], [-4.0, 6.92, 8.69], [-2.0, 8.08, 10.42], [-2.0, -1.15, 11.06], [-2.0, 8.08, 12.82], [-2.0, -1.15, 13.43], [-4.0, 6.92, 15.18], [-2.0, 8.08, 16.92], [-2.0, -1.15, 17.53], [-2.0, 8.08, 19.29], [-2.0, -1.15, 19.91], [-4.0, 6.92, 21.65], [-2.0, 8.08, 23.39], [-2.0, -1.15, 24.01], [-1.97, 8.09, 25.81], [-1.98, -1.14, 26.41], [-3.99, 6.95, 28.18], [-2.0, 8.1, 29.85], [-2.02, -1.15, 30.4], [-7.29, -4.03, 53.8], [-1.29, 2.51, 52.28], [-8.62, -2.49, 50.78], [-7.29, -4.03, 47.86], [-1.29, 2.51, 46.34], [-8.62, -2.49, 44.83], [-7.29, -4.03, 41.73], [-1.29, 2.51, 40.22], [-8.62, -2.49, 38.7], [-7.32, -4.05, 35.83], [-1.31, 2.52, 34.32], [-8.66, -2.47, 32.84], [-7.95, -0.57, 53.8], [-1.96, 5.97, 52.28], [-9.28, 0.97, 50.78], [-7.95, -0.57, 47.86], [-1.96, 5.97, 46.34], [-9.28, 0.97, 44.83], [-7.95, -0.57, 41.73], [-1.96, 5.97, 40.22], [-9.28, 0.97, 38.7], [-7.92, -0.58, 35.84], [-1.96, 5.98, 34.41], [-9.27, 0.95, 32.83], [-8.62, 2.89, 53.8], [-2.62, 9.43, 52.28], [-7.95, -5.95, 50.78], [-8.62, 2.89, 47.86], [-2.62, 9.43, 46.34], [-7.95, -5.96, 44.83], [-8.62, 2.89, 41.73], [-2.62, 9.43, 40.22], [-7.95, -5.96, 38.7], [-8.61, 2.88, 35.82], [-2.59, 9.46, 34.31], [-7.95, -5.89, 32.75], [-4.62, -1.72, 53.8], [-6.62, -2.11, 52.28], [-5.95, -0.18, 50.78], [-4.62, -1.73, 47.86], [-6.62, -2.11, 46.34], [-5.95, -0.19, 44.83], [-4.62, -1.73, 41.73], [-6.62, -2.11, 40.22], [-5.95, -0.19, 38.7], [-4.61, -1.7, 35.79], [-6.62, -2.14, 34.33], [-5.97, -0.26, 32.73], [-5.29, 1.74, 53.8], [-7.29, 1.35, 52.28], [-6.62, 3.28, 50.78], [-5.29, 1.74, 47.86], [-7.29, 1.35, 46.34], [-6.62, 3.28, 44.83], [-5.29, 1.74, 41.73], [-7.29, 1.35, 40.22], [-6.62, 3.28, 38.7], [-5.27, 1.72, 35.79], [-7.28, 1.34, 34.33], [-6.65, 3.26, 32.78], [-5.95, 5.2, 53.8], [-7.95, 4.81, 52.28], [-5.28, -3.64, 50.78], [-5.95, 5.2, 47.86], [-7.95, 4.82, 46.34], [-5.29, -3.65, 44.83], [-5.95, 5.2, 41.73], [-7.95, 4.82, 40.22], [-5.29, -3.65, 38.7], [-5.95, 5.22, 35.83], [-7.95, 4.82, 34.35], [-5.26, -3.68, 32.79], [-1.95, 0.59, 53.8], [-3.96, 0.2, 52.28], [-3.29, 2.13, 50.78], [-1.96, 0.58, 47.86], [-3.95, 0.2, 46.34], [-3.29, 2.12, 44.83], [-1.96, 0.58, 41.73], [-3.95, 0.2, 40.22], [-3.29, 2.12, 38.7], [-1.98, 0.58, 35.78], [-3.96, 0.19, 34.26], [-3.35, 2.15, 32.72], [-2.62, 4.05, 53.8], [-4.62, 3.66, 52.28], [-3.95, 5.59, 50.78], [-2.62, 4.05, 47.86], [-4.62, 3.66, 46.34], [-3.95, 5.58, 44.83], [-2.62, 4.05, 41.73], [-4.62, 3.66, 40.22], [-3.95, 5.58, 38.7], [-2.66, 4.03, 35.84], [-4.65, 3.68, 34.33], [-3.93, 5.61, 32.83], [-3.29, 7.51, 53.8], [-5.29, 7.12, 52.28], [-2.62, -1.33, 50.78], [-3.29, 7.51, 47.86], [-5.29, 7.12, 46.34], [-2.62, -1.34, 44.83], [-3.29, 7.51, 41.73], [-5.29, 7.12, 40.22], [-2.62, -1.34, 38.7], [-3.29, 7.57, 35.83], [-5.28, 7.13, 34.33], [-2.57, -1.33, 32.72]], "relaxed_positions_A": [[-4.0, -2.31, 6.68], [-6.0, -1.15, 6.9], [-6.0, -3.46, 8.69], [-4.0, -2.31, 10.42], [-6.0, -1.15, 11.06], [-4.0, -2.31, 12.82], [-6.0, -1.15, 13.43], [-6.0, -3.46, 15.18], [-4.0, -2.31, 16.92], [-6.0, -1.15, 17.53], [-4.0, -2.31, 19.29], [-6.0, -1.15, 19.91], [-6.0, -3.46, 21.65], [-4.0, -2.31, 23.39], [-6.0, -1.15, 24.01], [-3.99, -2.28, 25.77], [-5.99, -1.12, 26.37], [-6.0, -3.43, 28.14], [-4.02, -2.28, 29.86], [-5.99, -1.07, 30.42], [-6.0, 1.15, 6.68], [-8.0, 2.31, 6.9], [-8.0, -0.0, 8.69], [-6.0, 1.15, 10.42], [-8.0, 2.31, 11.06], [-6.0, 1.15, 12.82], [-8.0, 2.31, 13.43], [-8.0, 0.0, 15.18], [-6.0, 1.15, 16.92], [-8.0, 2.31, 17.53], [-6.0, 1.15, 19.29], [-8.0, 2.31, 19.91], [-8.0, 0.0, 21.65], [-6.0, 1.15, 23.39], [-8.0, 2.31, 24.01], [-5.98, 1.18, 25.77], [-7.98, 2.33, 26.37], [-7.98, 0.02, 28.15], [-5.97, 1.21, 29.85], [-7.97, 2.34, 30.27], [-2.0, 1.15, 6.68], [-4.0, 2.31, 6.9], [-4.0, -0.0, 8.69], [-2.0, 1.15, 10.42], [-4.0, 2.31, 11.06], [-2.0, 1.15, 12.82], [-4.0, 2.31, 13.43], [-4.0, 0.0, 15.18], [-2.0, 1.15, 16.92], [-4.0, 2.31, 17.53], [-2.0, 1.15, 19.29], [-4.0, 2.31, 19.91], [-4.0, 0.0, 21.65], [-2.0, 1.15, 23.39], [-4.0, 2.31, 24.01], [-1.99, 1.18, 25.77], [-3.98, 2.34, 26.37], [-3.99, 0.03, 28.14], [-1.98, 1.15, 29.85], [-3.95, 2.33, 30.42], [-4.0, 4.61, 6.68], [-6.0, 5.77, 6.9], [-6.0, 3.46, 8.69], [-4.0, 4.62, 10.42], [-6.0, 5.77, 11.06], [-4.0, 4.62, 12.82], [-6.0, 5.77, 13.43], [-6.0, 3.46, 15.18], [-4.0, 4.62, 16.92], [-6.0, 5.77, 17.53], [-4.0, 4.62, 19.29], [-6.0, 5.77, 19.91], [-6.0, 3.46, 21.65], [-4.0, 4.62, 23.39], [-6.0, 5.77, 24.01], [-3.99, 4.65, 25.77], [-5.99, 5.8, 26.37], [-5.97, 3.49, 28.13], [-3.99, 4.63, 29.87], [-6.01, 5.81, 30.27], [-8.0, 4.61, 6.68], [-8.0, -4.62, 6.9], [-0.0, -0.0, 8.69], [-8.0, 4.62, 10.42], [-8.0, -4.62, 11.06], [-8.0, 4.62, 12.82], [-8.0, -4.62, 13.43], [0.0, 0.0, 15.18], [-8.0, 4.62, 16.92], [-8.0, -4.62, 17.53], [-8.0, 4.62, 19.29], [-8.0, -4.62, 19.91], [0.0, 0.0, 21.65], [-8.0, 4.62, 23.39], [-8.0, -4.62, 24.01], [-7.99, 4.64, 25.77], [-7.99, -4.59, 26.37], [-9.99, 3.47, 28.13], [-7.98, 4.64, 29.84], [-7.99, -4.64, 30.32], [-8.0, -2.31, 6.68], [-2.0, 5.77, 6.9], [-2.0, 3.46, 8.69], [-8.0, -2.31, 10.42], [-2.0, 5.77, 11.06], [-8.0, -2.31, 12.82], [-2.0, 5.77, 13.43], [-2.0, 3.46, 15.18], [-8.0, -2.31, 16.92], [-2.0, 5.77, 17.53], [-8.0, -2.31, 19.29], [-2.0, 5.77, 19.91], [-2.0, 3.46, 21.65], [-8.0, -2.31, 23.39], [-2.0, 5.77, 24.01], [-7.99, -2.28, 25.77], [-1.99, 5.8, 26.38], [-1.99, 3.48, 28.15], [-7.97, -2.29, 29.88], [-1.99, 5.79, 30.25], [-2.0, 8.08, 6.68], [-2.0, -1.15, 6.9], [-4.0, 6.92, 8.69], [-2.0, 8.08, 10.42], [-2.0, -1.15, 11.06], [-2.0, 8.08, 12.82], [-2.0, -1.15, 13.43], [-4.0, 6.92, 15.18], [-2.0, 8.08, 16.92], [-2.0, -1.15, 17.53], [-2.0, 8.08, 19.29], [-2.0, -1.15, 19.91], [-4.0, 6.92, 21.65], [-2.0, 8.08, 23.39], [-2.0, -1.15, 24.01], [-1.99, 8.1, 25.77], [-1.99, -1.13, 26.37], [-4.0, 6.96, 28.14], [-2.0, 8.11, 29.87], [-2.03, -1.15, 30.42], [-7.28, -4.01, 53.9], [-1.29, 2.52, 52.39], [-8.61, -2.47, 50.88], [-7.28, -4.01, 47.97], [-1.29, 2.53, 46.45], [-8.62, -2.47, 44.94], [-7.28, -4.01, 41.84], [-1.29, 2.53, 40.33], [-8.62, -2.47, 38.81], [-7.31, -4.04, 35.88], [-1.31, 2.51, 34.36], [-8.66, -2.47, 32.91], [-7.95, -0.55, 53.9], [-1.96, 5.99, 52.39], [-9.28, 0.99, 50.88], [-7.95, -0.55, 47.97], [-1.95, 5.99, 46.45], [-9.28, 0.99, 44.94], [-7.95, -0.55, 41.84], [-1.95, 5.99, 40.33], [-9.28, 0.99, 38.81], [-7.91, -0.57, 35.92], [-1.96, 5.97, 34.48], [-9.29, 0.93, 32.91], [-8.62, 2.91, 53.9], [-2.62, 9.45, 52.39], [-7.95, -5.93, 50.88], [-8.62, 2.91, 47.97], [-2.62, 9.45, 46.45], [-7.95, -5.94, 44.94], [-8.62, 2.91, 41.84], [-2.62, 9.45, 40.33], [-7.95, -5.94, 38.81], [-8.61, 2.89, 35.88], [-2.61, 9.45, 34.36], [-7.95, -5.92, 32.81], [-4.62, -1.7, 53.9], [-6.62, -2.09, 52.39], [-5.95, -0.16, 50.88], [-4.62, -1.71, 47.97], [-6.62, -2.09, 46.45], [-5.95, -0.17, 44.94], [-4.62, -1.71, 41.84], [-6.62, -2.09, 40.33], [-5.95, -0.17, 38.81], [-4.6, -1.69, 35.85], [-6.63, -2.13, 34.39], [-5.97, -0.26, 32.79], [-5.28, 1.76, 53.9], [-7.29, 1.37, 52.39], [-6.62, 3.3, 50.88], [-5.28, 1.76, 47.97], [-7.28, 1.37, 46.45], [-6.62, 3.3, 44.94], [-5.28, 1.76, 41.84], [-7.28, 1.37, 40.33], [-6.62, 3.3, 38.81], [-5.27, 1.72, 35.85], [-7.28, 1.34, 34.37], [-6.65, 3.26, 32.84], [-5.95, 5.22, 53.9], [-7.95, 4.83, 52.39], [-5.28, -3.62, 50.88], [-5.95, 5.22, 47.97], [-7.95, 4.83, 46.45], [-5.28, -3.63, 44.94], [-5.95, 5.22, 41.84], [-7.95, 4.83, 40.33], [-5.28, -3.63, 38.81], [-5.96, 5.22, 35.89], [-7.96, 4.81, 34.39], [-5.27, -3.67, 32.84], [-1.95, 0.61, 53.9], [-3.95, 0.22, 52.39], [-3.28, 2.15, 50.88], [-1.95, 0.6, 47.97], [-3.95, 0.22, 46.45], [-3.28, 2.14, 44.94], [-1.95, 0.6, 41.84], [-3.95, 0.22, 40.33], [-3.28, 2.14, 38.81], [-1.99, 0.59, 35.83], [-3.96, 0.2, 34.29], [-3.34, 2.15, 32.78], [-2.62, 4.07, 53.9], [-4.62, 3.68, 52.39], [-3.95, 5.61, 50.88], [-2.62, 4.06, 47.97], [-4.62, 3.68, 46.45], [-3.95, 5.6, 44.94], [-2.62, 4.06, 41.84], [-4.62, 3.68, 40.33], [-3.95, 5.6, 38.81], [-2.65, 4.02, 35.91], [-4.64, 3.67, 34.38], [-3.93, 5.6, 32.9], [-3.29, 7.53, 53.9], [-5.29, 7.14, 52.39], [-2.62, -1.31, 50.88], [-3.29, 7.53, 47.97], [-5.28, 7.14, 46.45], [-2.62, -1.32, 44.94], [-3.29, 7.53, 41.84], [-5.28, 7.14, 40.33], [-2.62, -1.32, 38.81], [-3.3, 7.57, 35.9], [-5.29, 7.13, 34.38], [-2.58, -1.34, 32.78]], "largest_force_eV_per_A": 0.023}, "notes_on_the_results": {"warnings": ["In the slab of ZrS₂, the elements' potentials have shifted from the bulk's by amounts that differ by 0.43 eV, and their mean places its edges.", "The joined cell has next to no gap in r²SCAN, so the offsets depend on how the states there are filled."]}, "run_times": ["structure search with the learned potential PET-MAD and D3 (248 atoms): 176 s on 16 vCPUs (AMD EPYC).", "r²SCAN+rVV10 potentials and edges of a bulk crystal in our DFT code, 2 runs (3 to 5 atoms): 8 to 11 s each on 16 vCPUs (AMD EPYC, Intel Xeon).", "HSE06 band edges of a bulk crystal in our DFT code, 2 runs (3 to 5 atoms): 8 to 13 s each on 16 vCPUs (AMD EPYC, Intel Xeon).", "r²SCAN+rVV10 relaxation of a slab in our DFT code, 3 runs (108 to 248 atoms): 174 to 1,206 s each on 16 vCPUs (Intel Xeon).", "r²SCAN+rVV10 single point of a slab in our DFT code, 3 runs (108 to 248 atoms): 58 to 335 s each on 16 vCPUs (AMD EPYC, Intel Xeon)."]}